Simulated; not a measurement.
{"formula": "Rb2LiTiSb2", "space_group": "Ibam", "property": "effective masses", "method": {"name": "r²SCAN+rVV10 without spin–orbit coupling or phonons, as the bare bands' conductivity masses, averaged over each edge's carriers at 300 K", "program": "The DFT code and BoltzTraP2 26.3.1", "known_error": "We have no test on magnets or on bands as narrow as its holes', whose masses depend strongly on the functional, and whose real carriers often hop as small polarons."}, "notes": ["A carrier's mass is the harmonic mean over directions.", "The distance to the next band is the least at one k-point, among the states within 0.1 eV of the edge.", "The masses are averaged over magnetic domains.", "The moments are held in their order, which a real crystal may have lost at 300 K. Another order, even of nearly the same energy, can halve or double a heavy mass.", "Values are capped at 50 mₑ. A heavier mass is only rough, and the interpolation's noise can make it far too light.", "The remaining notes are on the crystal's structure and ground state.", "Without a U, the gap in r²SCAN+rVV10 of a compound with moments on an open d shell can be several times too narrow.", "r²SCAN+rVV10 can choose the wrong magnetic order, or give one to a crystal that really has none."], "caution": "Some of these results are doubtful; see the notes after them.", "values": {"electron_mass_mₑ": 1.5, "electron_masses_by_direction_mₑ": {"along c": 0.49, "along b": 32, "along a": "over 50"}, "electron_density_of_states_mass_mₑ": 3.1, "effective_density_of_conduction_states_at_300_K_per_cm3": 1.4e+20, "distance_to_the_next_conduction_band_of_its_spin_eV": 0.37, "hole_mass_mₑ": 15, "hole_masses_by_direction_mₑ": {"along c": 9.1, "along b": 14, "along a": "over 50"}, "hole_density_of_states_mass_mₑ": 12, "effective_density_of_valence_states_at_300_K_per_cm3": 9.8e+20, "distance_to_the_next_valence_band_of_its_spin_eV": 0.0}, "structure": {"cell": {"a": 6.941, "b": 16.394, "c": 6.808}, "sites": [["Rb", "8j", 0.2254, 0.1756, 0], ["Li", "4a", 0, 0, 0.25], ["Ti", "4b", 0.5, 0, 0.25], ["Sb", "8j", 0.23, 0.41, 0]], "relaxed_in": "r²SCAN+rVV10", "starting_structure": "a guess, made by putting other elements into another crystal's structure, and relaxing or resizing it with learned potentials"}, "ground_state": {"method": "r²SCAN+rVV10", "program": "dft", "energy_above_hull_meV_per_atom": 0, "magnetic_order": "antiferromagnetic"}, "notes_on_the_results": {"notes": ["Electrons: 0.49 mₑ along c, 32.4 along b and 61 along a, with a harmonic mean of 1.45. Their density-of-states mass, with all bands and valleys, is 3.13 mₑ. At the edge's own wavevector, the next band of its spin lies 0.46 eV higher. Among the states within 0.1 eV of the edge, that vertical distance falls to about 0.37 eV.", "Holes: 9.13 mₑ along c, 14.0 along b and 63 along a, with a harmonic mean of 15.3. Their density-of-states mass, with all bands and valleys, is 11.5 mₑ. At the edge's own wavevector, the next band of its spin lies 0.17 eV lower. Among the states within 0.1 eV of the edge, that vertical distance falls to zero.", "The gap of these bands, 0.79 eV, is well under HSE06's, 1.46, but HSE06 can overstate the gaps of such compounds, so either may be the nearer.", "The magnetic cell is twice as large as the crystal's primitive cell. That folds the bands, so the next band can be the same one, brought from another wavevector."]}, "run_times": {"this_property": ["r²SCAN+rVV10 single point with band energies, 5 runs (24 atoms, 64 k-points, spin-polarised): from 34 s (bands at 23 k-points) to 5.8 min (bands at 320 k-points) on 16 vCPUs, summing to 16 min.", "BoltzTraP2, band interpolation and Boltzmann transport (24 atoms, 12 bands, 409 irreducible k-points): 4 s on 4 vCPUs (Intel Xeon).", "Together these used 4.2 vCPU-hours."]}}